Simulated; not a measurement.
{"title": "Cr dissolved in NbB₂", "series": ["Cr in conducting borides, oxides and phosphides, between the sites", "Cr in conducting borides, oxides and phosphides, on a metal's site", "Guests in NbB₂, between the sites", "Guests in NbB₂, on the Nb site"], "method": "Plane-wave PAW DFT in our DFT code, in a neutral periodic cell of the ideal crystal, of fixed size, at 0 K, with no zero-point energy or spin–orbit coupling. The learned potential PET-OMat-S 1.0 proposed starting structures, and gives none of the values. r²SCAN relaxed them with quicker settings: a 2×2×2 k-mesh, a smearing of 0.2 eV, coarser grids, larger cores for a host's late metals, and plane waves that fade out around 390 eV. r²SCAN's energies are single points at those structures, on a 6×6×5 mesh (interpolated from a coarser one) with that cutoff at 510 eV and a search for lower electronic and magnetic states, and are extrapolated from a smearing of 0.1 eV to none. PBEsol, RPBE and optB86b-vdW gave single points on the coarse mesh, with spin only where r²SCAN has moments and with those structures stretched to each one's own lattice, and take r²SCAN's correction for the mesh.", "definitions": "A solution energy is that of putting one guest atom in the crystal, and is positive where that costs energy. The guest comes from body-centred cubic Cr, begun antiferromagnetic, whose atoms' moments, in μB, are 2.5 in r²SCAN, 0.0 in PBEsol, 1.4 in RPBE and 0.8 in optB86b-vdW. A removed host atom joins its own pure element (body-centred cubic Nb; α-rhombohedral B), so energies for different sites aren't for one equilibrium. A relaxation volume is by how much the defect would swell the crystal at a fixed shape (which the bulk modulus also assumes), from the cell's pressure. The strain energy is roughly what that swelling would take off the solution energy, and hasn't been taken off.", "known_errors": "These solution energies haven't been checked against measurements. In tests, a final mesh 1.6 times as dense moved 9 solution energies by 0.03 eV on average (0.9% of their size, and 0.06 eV at most). Cells of twice the size moved 15 solution energies by 0.05 eV on average (1.4% of their size, and 0.19 eV at most). VASP in our DFT code's place moved 9 solution energies by 0.01 eV on average (0.3% of their size, and 0.03 eV at most).", "host": {"name": "NbB₂", "structure": "AlB₂ type", "space_group": "P6/mmm (191)", "r²SCAN lattice constants, Å": [3.102, 3.102, 3.324], "r²SCAN bulk modulus, GPa": 297, "supercell": "192 sites, at least 12.41 Å from their images", "formation energy, eV per atom": {"r²SCAN": -0.75, "PBEsol": -0.79, "RPBE": -0.71, "optB86b-vdW": -0.74}, "r²SCAN mean Bader charges, e": {"Nb": 1.42, "B": -0.71}}, "sites": {"on the Nb site": {"solution energy, eV": {"against pure Nb": {"r²SCAN": 1.25, "PBEsol": 1.54, "RPBE": 1.28, "optB86b-vdW": 1.41}}, "agreement": "r²SCAN, PBEsol, RPBE and optB86b-vdW put it from 1.25 to 1.54 eV, a spread of 23% of r²SCAN's value.", "in r²SCAN": {"guest's nearest atoms' distances, Å": {"B": [2.41, 2.41, 2.41, 2.41, 2.41, 2.41, 2.41, 2.41, 2.42, 2.42, 2.42, 2.42], "Nb": [3.1, 3.1, 3.1, 3.11, 3.11, 3.11]}, "guest's Bader charge, e": 1.1, "guest's Bader volume, Å³": 9.0, "guest's moment, μB": 2.71, "relaxation volume, Å³": -2.4, "those distances in the perfect crystal, Å": {"B": [2.44, 2.44, 2.44, 2.44, 2.44, 2.44, 2.44, 2.44, 2.44, 2.44, 2.44, 2.44], "Nb": [3.1, 3.1, 3.1, 3.1, 3.1, 3.1]}, "guest's distance from the site, Å": 0.0, "largest move of a host atom, Å": 0.03, "strain energy of the fixed cell, eV": 0.0, "atoms around the guest (x y z from it, Å)": "B -1.53 -0.88 1.64; B -1.53 0.89 1.64; B 1.53 -0.89 1.64; B 1.53 0.89 1.64; B 0.00 -1.77 1.64; B 0.00 1.77 1.64; B -1.53 -0.88 -1.64; B -1.53 0.89 -1.64; B 1.53 0.89 -1.64; B 1.53 -0.88 -1.64; B 0.00 1.77 -1.64; B 0.00 -1.77 -1.64; Nb -3.10 0.00 -0.01; Nb -1.55 -2.69 0.00; Nb -1.55 2.69 0.00; Nb 1.56 -2.69 0.00; Nb 1.56 2.69 0.00; Nb 3.11 0.00 0.00; Nb 0.00 0.00 3.35; Nb 0.00 0.00 -3.35"}}, "added, as an interstitial": {"solution energy, eV": {"r²SCAN": 7.27, "PBEsol": 7.15, "RPBE": 6.83, "optB86b-vdW": 6.88}, "agreement": "r²SCAN, PBEsol, RPBE and optB86b-vdW put it from 6.83 to 7.27 eV, a spread of 6% of r²SCAN's value.", "in r²SCAN": {"form": "The guest is on a site of B, 0.11 Å from its centre. Empty or shared site: B (1.7 Å from the guest). An atom of B (2.0 Å from the guest) lies off the sites, 1.55 Å from an atom of B. An atom of B (2.0 Å from the guest) lies off the sites, 1.55 Å from an atom of B.", "guest's nearest atoms' distances, Å": {"B": [1.95, 1.95, 1.96, 1.96]}, "guest's moment, μB": 0.0, "relaxation volume, Å³": 19.3, "atoms around the guest (x y z from it, Å)": "B -1.64 1.06 0.00; B 1.64 1.06 0.00; B 0.00 -1.80 0.77; B 0.00 -1.80 -0.77; Nb 0.00 1.92 1.72; Nb 0.00 1.92 -1.72; Nb -1.63 -0.77 1.86; Nb -1.63 -0.77 -1.86; Nb 1.63 -0.77 -1.86; Nb 1.63 -0.77 1.86; B -1.44 -2.55 0.00; B 1.45 -2.55 0.00; B -3.12 0.11 0.00; B 3.12 0.11 0.00; B -1.57 2.82 0.00; B 1.57 2.82 0.00; B 0.00 0.12 3.37; B 0.00 0.12 -3.37; B -3.05 -1.67 0.00; B 3.05 -1.67 0.00", "strain energy of the fixed cell, eV": 0.19}}}, "notes_on_the_results": {"doubts": ["In r²SCAN this ideal crystal would gain by forming vacancies at any chemical potentials, so a real one probably differs from it, and nothing is given for an equilibrium."]}, "run_times": ["r²SCAN relaxation of the perfect supercell, in our DFT code (192 atoms): 84 s on 16 vCPUs (AMD EPYC).", "r²SCAN single points at the full cutoff, on the fine mesh with a search for lower electronic states, and on the coarse mesh, in our DFT code (192 atoms): 1,303 s on 32 vCPUs (Intel Xeon).", "single points in PBEsol, RPBE, optB86b-vdW, in our DFT code (192 atoms): 372 s on 8 vCPUs (Intel Xeon).", "relaxations of a reference crystal or molecule in each functional, in our DFT code, 8 runs (1 to 36 atoms): 7 to 52 s each on 8 vCPUs (AMD EPYC).", "a search for single sites' forms with the learned potential PET-OMat-S 1.0, which only proposes structures (192 atoms): 107 s on 4 vCPUs (AMD EPYC).", "r²SCAN relaxations of one site, in our DFT code (192 atoms): 435 s on 8 vCPUs (AMD EPYC 9755).", "r²SCAN single points at the full cutoff, on the fine mesh with a search for lower electronic states, and on the coarse mesh, in our DFT code, 7 runs (192 to 193 atoms): 32 to 61 s each on one H100.", "single points in PBEsol, RPBE, optB86b-vdW, in our DFT code, 2 runs (192 to 193 atoms): 32 to 40 s each on one H100.", "a search for forms and paths with the learned potential PET-OMat-S 1.0, which only proposes structures (193 atoms): 1,848 s on 8 vCPUs (Intel Xeon).", "a stretch of the search for the lowest path, which is many r²SCAN relaxations and elastic bands, in our DFT code (193 atoms): 687 s on one H100."]}